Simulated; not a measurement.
{"formula": "SrCdGeSe4", "space_group": "Ama2", "property": "effective masses", "method": {"name": "r²SCAN+rVV10 without spin–orbit coupling or phonons, as the bare bands' conductivity masses, averaged over each edge's carriers at 300 K", "program": "The DFT code and BoltzTraP2 26.3.1", "known_error": "In our tests against HSE06 with spin–orbit coupling, r²SCAN's mean masses were 8% off for the electrons of 12 semiconductors and 13% off for the holes of nine, which were mostly too light."}, "notes": ["A carrier's mass is the harmonic mean over directions.", "The distance to the next band is the least at one k-point, among the states within 0.1 eV of the edge.", "Coordinates of k are in the reciprocal axes of the conventional cell.", "The remaining notes are on the crystal's structure and ground state.", "The gap in r²SCAN+rVV10 is typically 20 to 30% too narrow, by our tests."], "values": {"electron_mass_mₑ": 0.47, "electron_masses_by_direction_mₑ": {"along a": 0.42, "along c": 0.45, "along b": 0.56}, "electron_density_of_states_mass_mₑ": 0.45, "effective_density_of_conduction_states_at_300_K_per_cm3": 7.7e+18, "conduction_bottom_at": "zone-boundary point k = (0, 1, 0)", "distance_to_the_next_conduction_band_eV": 0.76, "hole_mass_mₑ": 0.74, "hole_masses_by_direction_mₑ": {"along b": 0.39, "along c": 0.96, "along a": 2.2}, "hole_density_of_states_mass_mₑ": 0.9, "effective_density_of_valence_states_at_300_K_per_cm3": 2.1e+19, "valence_top_at": "zone-boundary point k = (0, 1, 0)", "distance_to_the_next_valence_band_eV": 0.08}, "structure": {"cell": {"a": 10.827, "b": 10.683, "c": 6.689}, "sites": [["Sr", "4a", 0, 0, 0], ["Cd", "4b", 0.25, 0.1656, 0.4368], ["Ge", "4b", 0.25, 0.2806, 0.9873], ["Se", "4b", 0.25, 0.0896, 0.8028], ["Se", "4b", 0.25, 0.4365, 0.7436], ["Se", "8c", 0.0754, 0.2698, 0.201]], "relaxed_in": "r²SCAN+rVV10", "starting_structure": "a guess, made by putting other elements into another crystal's structure, and relaxing or resizing it with learned potentials"}, "ground_state": {"method": "r²SCAN+rVV10", "program": "dft", "energy_above_hull_meV_per_atom": 0, "magnetic_order": "none"}, "run_times": {"this_property": ["r²SCAN+rVV10 single point with band energies, 6 runs (14 atoms, 32 k-points): from 16 s (bands at 32 k-points) to 64 s (bands at 192 k-points) on 16 vCPUs (Intel Xeon), summing to 4.5 min.", "BoltzTraP2, band interpolation and Boltzmann transport (14 atoms, 5 bands, 456 irreducible k-points): 9 s on 4 vCPUs (AMD EPYC).", "Together these used 72 vCPU-minutes."]}}